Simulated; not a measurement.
{"formula": "Ba3Y2OsO9", "space_group": "P-3m1", "property": "a calculation that gave no result", "of": {"calculation": "magnetocrystalline anisotropy", "settings": {"functional": "r2SCAN", "self-consistent": false}}, "method": {"name": "magnetocrystalline anisotropy, for the crystal as relaxed in r²SCAN", "program": "dft"}, "notes": ["The remaining notes are on the crystal's structure and ground state.", "Without a U, r²SCAN can turn an insulating oxide or halide with moments into a metal.", "The magnetic orders were compared without spin–orbit coupling, which is strong on Os, and can change which is lowest.", "r²SCAN can give a metal moments that are too large, or that the real one lacks, and can choose the wrong order."], "caution": "The crystal's structure or ground state is in some doubt; see the notes after the results.", "structure": {"cell": {"a": 6.025, "c": 7.345}, "sites": [["Ba", "1a", 0, 0, 0], ["Ba", "2d", "1/3", "2/3", 0.3153], ["Y", "2d", "1/3", "2/3", 0.8276], ["Os", "1b", 0, 0, 0.5], ["O", "3e", 0.5, 0, 0], ["O", "6i", 0.1516, 0.8484, 0.6489]], "relaxed_in": "r²SCAN", "starting_structure": "a guess, made by putting other elements into another crystal's structure, and relaxing or resizing it with learned potentials"}, "ground_state": {"method": "r²SCAN", "program": "dft", "energy_above_hull_meV_per_atom": 6, "magnetic_order": "ferromagnetic", "kind_of_order_is_decided_in_this_method": false}, "notes_on_the_results": {"notes": ["The anisotropy is not settled, since the spins' response to spin–orbit coupling could not be solved.", "The remaining notes are on the crystal's structure and ground state.", "The magnetic order is undecided, since the lowest states are too close to rank with confidence.", "The Os ions lie on a symmetry axis and, by a rough count from the net moment, may have their d level partly filled. Uniform strains that split it led to no clearly lower state, but no run started from a Jahn–Teller distortion that alternates from ion to ion. So r²SCAN could have missed a gap that needs such a distortion, or an order of the orbitals or charges.", "The ground state's Fermi level lies about 0.5 eV above a gap of about 0.5 eV, with 2 electrons between them for every 15 atoms, and about 0.2 eV below a gap of about 0.5 eV, with 1 hole between them for every 15 atoms.", "Spin–orbit coupling takes the ground state's density of states at the Fermi level from 0.38 to 0.25 per eV per atom."]}, "run_times": {"this_calculation": ["r²SCAN single point with force-theorem magnetic anisotropy, stopped by an error (15 atoms, 144 k-points, spin-polarised): 29 s on 16 vCPUs (Intel Xeon)."]}}